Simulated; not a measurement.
{"property": "nucleation of a metal on a surface: a small cluster, flat against heaped", "metal": "Ag", "atoms": 4, "substrate": "bare TaC(100)", "series": ["Ag clusters on bare TaC(100), by the number of atoms", "Clusters of 4 atoms on bare TaC(100), by the metal", "Clusters of 4 Ag atoms, by the substrate"], "slab": "The slab was cut from the bulk crystal, with 4 atomic layers. The lowest 2 are held at the bulk's places. Its cell has 104 atoms. ", "method": "Plane-wave PAW DFT, with a dipole correction, a 3×3 k-mesh and 0.15 eV of Gaussian smearing, from which the energies are extrapolated to none. r²SCAN+rVV10 (cutoff 450 eV) chose the structures. RPBE (420 eV) and PBEsol (420 eV) relaxed those again wherever they give a value, with no wider search. All are on r²SCAN+rVV10's lattice. In the DFT code each final energy had a search for lower electronic states with collinear spins, which doesn't try every magnetic order. There is no spin–orbit, zero-point or thermal term, and no vibrations were calculated. The free atom is in each method's lowest state, which needn't be the real atom's.", "search": "The learned potentials PET-MAD-S v1.6.0 and PET-OMat-S v1.0.0 (with D3) and a third one relaxed 450 random, grown and altered starts, and any that split or came within 4.3 Å of its periodic image was dropped. r²SCAN+rVV10 at 450 eV on a 2×2 k-mesh shifted off Γ began to relax 19 of their low structures, and went on with 7, of which 3 had the full settings. A potential also chose some of the relaxations' steps, but every structure here ends on DFT's own forces (at most 0.06 eV/Å, or 0.08 in the other relaxed methods).", "definitions": "A cluster is heaped if an atom sits on top of others, or stands over 1.2 Å above one and clearly further from the slab, so an upright one counts. Any other is called flat, and can be tilted, puckered or even three-dimensional. Either may be a saddle. One under which a bond of the slab has parted counts apart, as reacted. Reactions, alloying and defects weren't searched for. But for their difference, the energies are of the lower of flat and heaped, and a positive binding is a gain.", "known_errors": "This method missed our own marks against measurements. In r²SCAN+rVV10, dimers' binding on metals had a median error of 47% (0.09 eV; always guessing the measured median gives 34%), too strong in 6 of 14, with the right sign in 10 of 11 changes over 0.1 eV. Lone atoms' binding, nearly all on metals, had a median error of 26% (0.53 eV; always guessing the measured median gives 15%), too strong in 21 of 26, with the right sign in 48 of 62 changes over 0.1 eV. Whether the flat cluster of six is the lower gave the observed wetting in 50 of 59 pairs, and wrongly said 'wets' in 9 and 'does not wet' in 0, while guessing that metals alone are wetted gets 50. No nitride, silica or passivated face was among these. A search of twice the effort from another seed, on 25 random pairs of this sort, ended over 0.1 eV lower for 8 of 129 structures and as much higher for 1 (by at most 1.2 eV, or 11% of that one's binding against free atoms). It found 6 forms that the first hadn't, and missed 3. With a denser mesh (and a metal one layer thicker) or a wider sheet, the binding per atom of 12 clusters of four against free atoms moved by at most 0.09 eV (2%). Heaped less flat moved by at most 0.11 eV (10% of its mean size), but for one case whose new search missed the lowest heap, by 2.0 eV.", "energies_eV": {"heaped less flat, for the whole cluster (positive if flat is lower)": {"r²SCAN+rVV10": 0.53, "RPBE": 0.37, "PBEsol": 0.42}, "binding per atom, against lone adatoms": {"r²SCAN+rVV10": 0.61, "RPBE": 0.37, "PBEsol": 0.6}, "binding of the last atom, against a lone adatom": {"r²SCAN+rVV10": 1.14, "RPBE": 0.85, "PBEsol": 1.06}, "energy per atom over the bulk metal": {"r²SCAN+rVV10": 0.74, "RPBE": 0.48, "PBEsol": 0.67}, "binding per atom, against free atoms": {"r²SCAN+rVV10": 2.43, "RPBE": 1.54, "PBEsol": 2.42}, "binding against two clusters, of 2 and 2 atoms": {"r²SCAN+rVV10": 1.4, "RPBE": 0.97, "PBEsol": 1.33}}, "agreement_on_the_sign": {"heaped less flat, for the whole cluster (positive if flat is lower)": "all 3 methods agree", "binding per atom, against lone adatoms": "all 3 methods agree"}, "structures_in_r²SCAN+rVV10": {"surface_cell_ang": [[11.35, 0.0], [0.0, 11.35]], "flat": {"shape": "planar", "raised_atoms": 0, "distances_between_neighbours_ang": [2.76, 2.76, 2.76, 2.76, 2.81], "each_atom's_nearest_in_the_slab_ang": ["C 2.37", "C 2.87, Ta 2.97, Ta 2.98, C 2.98", "C 2.88, Ta 2.97, C 2.98, Ta 2.98", "C 2.37"], "heights_over_the_clean_slab's_highest_atom_but_H_ang": [2.22, 2.4, 2.4, 2.22], "largest_move_of_a_slab_atom_but_H_ang": 0.11, "bader_charge_e": -0.39, "atoms'_Hirshfeld_moments_muB": [0.0, 0.0, 0.0, 0.0], "moment_of_the_cell_muB": 0.0, "work_function_eV": 3.98, "binding_within_the_cluster_lifted_off_and_frozen_eV": 4.87, "binding_of_that_frozen_cluster_to_the_slab_eV": 4.86, "distance_to_its_periodic_image_ang": 7.9, "atoms_from_its_middle_ang": ["Ag 1.32 1.97 -0.09", "Ag -1.17 0.78 0.09", "Ag 1.17 -0.78 0.09", "Ag -1.32 -1.97 -0.09"], "nearest_slab_atoms_ang": ["C 1.76 2.65 -2.32", "C -1.77 -2.64 -2.32", "C 0.00 0.00 -2.42", "Ta 2.21 0.42 -2.42", "Ta 0.46 -2.20 -2.42", "Ta -2.21 -0.42 -2.42", "Ta -0.46 2.21 -2.43", "C 2.64 -1.76 -2.31", "C -2.64 1.76 -2.31"]}, "heaped": {"shape": "three-dimensional", "raised_atoms": 1, "distances_between_neighbours_ang": [2.67, 2.7, 2.7, 2.8, 2.81], "each_atom's_nearest_in_the_slab_ang": ["C 2.26", "C 2.19", "Ta 4.07", "C 2.25"], "heights_over_the_clean_slab's_highest_atom_but_H_ang": [2.18, 2.11, 3.87, 2.17], "largest_move_of_a_slab_atom_but_H_ang": 0.08, "bader_charge_e": -0.21, "atoms'_Hirshfeld_moments_muB": [0.0, 0.0, 0.0, 0.0], "moment_of_the_cell_muB": 0.0, "work_function_eV": 3.86, "binding_within_the_cluster_lifted_off_and_frozen_eV": 4.57, "binding_of_that_frozen_cluster_to_the_slab_eV": 4.63, "distance_to_its_periodic_image_ang": 7.3, "atoms_from_its_middle_ang": ["Ag -0.01 -2.14 -0.41", "Ag 1.41 0.28 -0.47", "Ag -0.56 -0.11 1.29", "Ag -0.84 1.97 -0.41"], "nearest_slab_atoms_ang": ["C 1.32 0.26 -2.66", "C -1.33 2.01 -2.61", "C -0.46 -2.36 -2.61", "Ta 1.80 -1.94 -2.71", "Ta 0.92 2.48 -2.71", "Ta 3.54 0.71 -2.72", "Ta -0.91 -0.18 -2.76", "Ta -1.74 4.21 -2.73", "Ta 0.02 -4.55 -2.74"]}}, "lone_adatom": {"binding_against_the_free_atom_eV": {"r²SCAN+rVV10": 1.82, "RPBE": 1.16, "PBEsol": 1.82}, "in_r²SCAN+rVV10": {"each_atom's_nearest_in_the_slab_ang": ["C 2.84, C 2.84, Ta 2.87, Ta 2.87"], "heights_over_the_clean_slab's_highest_atom_but_H_ang": [2.29], "largest_move_of_a_slab_atom_but_H_ang": 0.07, "bader_charge_e": -0.22, "atoms'_Hirshfeld_moments_muB": [0.0], "moment_of_the_cell_muB": 0.0, "work_function_eV": 3.72}}, "free_atom's_unpaired_electrons": {"r²SCAN+rVV10": 1.0, "RPBE": 1.0, "PBEsol": 1.0}, "bulk_metal_cohesive_energy_eV": {"r²SCAN+rVV10": 3.17, "RPBE": 2.02, "PBEsol": 3.09}, "clean_slab_in_r²SCAN+rVV10": {"work_function_eV": 3.57}, "other_runs": "Those of the lone adatom, the clean slab and the other references are in this pair's record of two atoms, and each smaller cluster's in its own.", "run_times": ["relaxations with a learned potential, and not DFT, 5 runs (108 atoms): 1 to 14 s each on one shared H100.", "search for a cluster's structures on the learned potential PET-MAD-S v1.6.0 (108 atoms): 254 s on 8 vCPUs (Intel Xeon).", "search for a cluster's structures on the learned potential PET-OMat-S v1.0.0 (108 atoms): 168 s on 8 vCPUs (Intel Xeon).", "r²SCAN+rVV10 points of a first look at a cluster, in the DFT code, 7 runs (108 atoms): 154 to 487 s each on 8 vCPUs (AMD EPYC, AMD EPYC 9755, Intel Xeon).", "r²SCAN+rVV10 points of a first look at a cluster (first steps chosen on PET-OMat-S v1.0.0, corrected to them), in the DFT code, 5 runs (108 atoms): 215 to 304 s each on 8 vCPUs (AMD EPYC, AMD EPYC 9755).", "r²SCAN+rVV10 points of a first look at a cluster (first steps chosen on PET-MAD-S v1.6.0, corrected to them), in the DFT code, 7 runs (108 atoms): 175 to 393 s each on 8 vCPUs (AMD EPYC, AMD EPYC 9755, Intel Xeon).", "r²SCAN+rVV10 points that relax a cluster (first steps chosen on PET-MAD-S v1.6.0, corrected to them), in the DFT code, 4 runs (108 atoms): 233 to 873 s each on 8 vCPUs (AMD EPYC 9755).", "r²SCAN+rVV10 points that relax a cluster, with the search for lower states (first steps chosen on PET-MAD-S v1.6.0, corrected to them), in the DFT code, 2 runs (108 atoms): 673 to 1,198 s each on 32 vCPUs (Intel Xeon).", "r²SCAN+rVV10 points that relax a cluster, with the search for lower states, in the DFT code (108 atoms): 2,385 s on 32 vCPUs (Intel Xeon).", "RPBE points that relax a cluster, with the search for lower states (first steps chosen on PET-MAD-S v1.6.0, corrected to them), in the DFT code, 2 runs (108 atoms): 470 s each on 32 vCPUs (AMD EPYC).", "PBEsol points that relax a cluster, with the search for lower states (first steps chosen on PET-MAD-S v1.6.0, corrected to them), in the DFT code, 2 runs (108 atoms): 476 to 532 s each on 32 vCPUs (AMD EPYC).", "r²SCAN+rVV10 single points of a cluster lifted off its slab, with the search for lower states, in the DFT code, 2 runs (4 atoms): 55 to 266 s each on 8 vCPUs (Intel Xeon)."]}